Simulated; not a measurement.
{"material": "I4/m Ti₅Se₄(100) on P-4m2 InGaP₂(100) [zincblende (110)]", "family": "metals on semiconductors and insulators", "design": {"substrate": "InGaP2", "film": "Ti5Se4", "fit": 1}, "method": "One abrupt interface between two stoichiometric slabs in vacuum, at 0 K, with the film strained to the substrate. Indices are on the axes of each space group's standard setting. Each crystal was relaxed beforehand in r²SCAN+rVV10 in VASP. The learned potential PET-MAD ranked its faces and endings, and with D3 chose the arrangement, and but for magnetic metals and some other magnets set the film's thinning and inner displacements and each slab's far face, which DFT holds as they are. r²SCAN+rVV10 in our DFT code (PAW, 480 eV, dipole correction) relaxed up to 6 Å on each side of the interface, and the same atoms of each slab alone, for up to three pairs of endings. The values are those of the pair with the highest work of separation less the cost of its two cuts, which is the potential's less what the bare slabs gain in DFT. Band edges are those of the unstrained bulk crystals in HSE06, plus any spin–orbit shift from r²SCAN in VASP, lined up by the atoms' potentials in each slab's middle, and followed to the interface along any field there.", "check_against_measurements": {"summary": "The barriers were compared with published measurements on 249 pairs, whatever face was measured and with a pair's two barriers related by its measured gap, and were 0.45 eV off for electrons and 0.53 for holes (root mean square), with the largest misses on wide gaps. Their differences between two substrates under one metal beat predicting none, though for electrons only narrowly without the gaps of over 5 eV, but those between two metals on one substrate didn't: they were 0.44 eV off against 0.38, though 70% of those measured at 0.2 eV or more had the right sign. The works were compared with those of 62 pairs, mostly from liquid drops on ceramics or glass and then raised by 28% (the median by which the solid metals' calculated surface energies exceed their liquids' measured surface tensions), and were 0.76 J/m² too high on average, most of all on nitrides, SiC and diamond, and their differences were worse than predicting none (1.04 against 0.54 J/m²). The dipole is unchecked. Where two metals' barriers were calculated to differ by 0.65 eV or more, the measured difference was typically a third of that, so a ranking of metals is the calculation's, and may not hold in real contacts. The 25 electron barriers that were calculated at 0.6 eV or less, with 1.5 eV or more for holes, were 0.5 eV too low on average. About a fifth of the library was added after this comparison: most of its magnets, ordered alloys and semimetals, every crystal of over 24 atoms, and those with Pr, Nd or a noble gas. Eleven electron barriers with those metals, seven of them Cr's, were then 0.77 eV off, or 0.43 without Cr on BN, which was 2.2 eV too low. Three more were stopped unfinished.", "properties": {"electron barrier": {"bar": "missed, with an error in a change of substrate of 0.63 eV, against a bar of 0.40 and 1.31 for predicting no change", "least_change_taken_as_resolved": "0.65 eV"}, "hole barrier": {"bar": "missed, with an error in a change of substrate of 0.80 eV, against a bar of 0.40 and 1.71 for predicting no change", "least_change_taken_as_resolved": "0.8 eV"}}, "failed": {"a barrier's change between two metals on one substrate": "an error of 0.44 eV, against a bar of 0.40 and 0.38 for predicting no change", "work of separation": "an error in a change of 1.04 J/m², against a bar of 0.45 and 0.54 for predicting no change"}}, "known_limit": "Against measurements of liquid metals on crystals with a gap, this method's works of separation did worse than predicting no change. They are those of ideal, clean faces, and can be many times the measured ones, above all on diamond, SiC and nitrides.", "warnings": ["Under this face, InGaP₂'s ordered cell has planes with unlike shares of In and Ga, where a random alloy's are alike. So its bare levels and the values belong to this ordering and ending, and needn't be the alloy's.", "InGaP₂ is a small ordered cell, which stands for a crystal whose mixed atoms are usually disordered. Its gap and band edges may differ from a random one's by a few tenths of an eV.", "Nothing tests how far the two crystals would react in time, or whether this interface could be grown. Other faces, endings or oxygen contents can give very different values."], "substrate": {"formula": "InGaP2", "space_group": "P-4m2", "lattice_lengths_A": [3.985, 3.985, 5.709], "face": "(100)", "cells_in_the_ending": 1, "outer_planes_before_relaxing": "GaP, InP at 2.0 Å", "on_the_relaxed_bare_face": "each element's outermost atom lies at a depth of 0.0 Å for P, 0.7 Å for Ga and 2.1 Å for In", "hse06_gap_eV": 1.78, "r2scan_rvv10_gap_without_spin_orbit_coupling_eV": 1.39, "spin_orbit_coupling_included": true, "bare_ionisation_energy_eV": 5.76, "bare_electron_affinity_eV": 3.98}, "film": {"formula": "Ti5Se4", "space_group": "I4/m", "lattice_lengths_A": [9.658, 9.658, 3.485], "face": "(100)", "cells_in_the_ending": 1, "outer_planes_before_relaxing": "Se, Ti at 0.8 Å, Ti at 1.4 Å, Se at 2.1 Å", "on_the_relaxed_bare_face": "each element's outermost atom lies at a depth of 0.0 Å for Se and 0.9 Å for Ti", "note": "The lattice lengths are the unstrained crystal's, and the bare levels the strained film's.", "bare_work_function_eV": 3.48}, "fit": "2 cells of Ti₅Se₄(100) on 3 of InGaP₂(100), with [001] along [011], in 68.2 Å² and 126 atoms; the film is strained by +1.7% and −0.3% in the plane and −0.8% along its normal", "values": {"electron_barrier_eV": 0.5, "hole_barrier_eV": 1.28, "work_of_separation_J_per_m2": 0.47, "shortest_distance_across_A": 2.53, "interface_dipole_eV": -1.0}, "standard_errors": {"work_of_separation_J_per_m2": 0.01, "electron_barrier_eV": 0.27, "hole_barrier_eV": 0.27, "interface_dipole_eV": 0.1, "shortest_distance_across_A": 0.03}, "definitions": {"electron_barrier_eV": "The substrate's conduction edge less the Fermi level.", "hole_barrier_eV": "The Fermi level less the substrate's valence edge.", "work_of_separation_J_per_m2": "The energy to part the interface into two relaxed slabs, with the film still strained.", "shortest_distance_across_A": "The shortest distance between an atom of the substrate and one of the film.", "interface_dipole_eV": "How far joining raises the film's levels against the substrate's, from where a common vacuum level puts them.", "standard_errors": "Rough allowances for tied endings, a field in a slab, charge in r²SCAN's bands or a semimetal's gap on the k-mesh. They aren't statistical, and leave out the method's own error."}, "search": ["the learned potential PET-MAD, with D3's dispersion, relaxed 32 placings of 2 pairs of endings, and has a work of separation of 0.52 J/m² for this one", "InGaP₂ ends, before relaxing and in one cell of its face, in GaP, InP at 2.0 Å", "Ti₅Se₄ ends, before relaxing and in one cell of its face, in Se, Ti at 0.8 Å, Ti at 1.4 Å, Se at 2.1 Å", "InGaP₂'s indices are on its ordered cell's axes, and its (100) is the (110) face of its parent zincblende"], "other_endings": ["in the same DFT with InGaP₂ ending in InP, GaP at 2.0 Å, which ranks 0.01 J/m² behind: electron barrier 1.04 eV, hole barrier 0.74 eV, dipole −1.19 eV and work of separation 0.46 J/m², with a bare ionisation energy of 5.41 eV for InGaP₂ and Se–P nearest across (its joined cell's furthest atom, of P, moved 0.51 Å)", "another pair of endings ties with the first, in this ranking or in the potential's alone, so its values could have come first"], "bonding": "shortest distance across 2.53 Å (Ti–P, the film's atom first); contacts within 1.17 times their covalent radii and 0.7 Å of both atoms' shortest: Ti–P 4.4 per nm² at 2.53–2.97 Å, Se–Ga 1.5 per nm² at 2.69 Å, Ti–Ga 1.5 per nm² at 2.71 Å", "structure": {"cell_A": [[3.985, 5.709, 0.0], [-7.969, 5.709, 0.0], [0.0, 0.0, 51.84]], "symbols": "In P Ga P In P Ga P In P Ga P In P Ga P In P Ga P In P Ga P In P Ga P In P Ga P In P Ga P In P Ga P In P Ga P In P Ga P In P Ga P In P Ga P In P Ga P In P Ga P In P Ga P In P Ga P Se Ti Ti Se Ti Se Ti Ti Se Se Ti Ti Se Ti Se Ti Ti Se Se Ti Ti Se Ti Se Ti Ti Se Se Ti Ti Se Ti Se Ti Ti Se Se Ti Ti Se Ti Se Ti Ti Se Se Ti Ti Se Ti Se Ti Ti Se", "substrate_atoms": 72, "positions_from_the_learned_potential_A": [[-3.99, 5.31, 7.25], [-2.0, 9.66, 6.69], [-1.99, 8.55, 8.8], [-3.98, 7.24, 8.83], [-3.98, 5.7, 10.86], [-1.99, 9.84, 10.83], [-1.99, 8.56, 12.83], [-3.98, 7.26, 12.83], [-3.98, 5.71, 14.82], [-1.99, 9.87, 14.82], [-1.99, 8.56, 16.81], [-3.98, 7.26, 16.81], [-3.98, 5.71, 18.8], [-1.99, 9.87, 18.8], [-1.99, 8.56, 20.8], [-3.98, 7.26, 20.8], [-3.98, 5.71, 22.79], [-1.99, 9.87, 22.79], [-1.97, 8.51, 24.7], [-3.98, 7.23, 24.84], [-3.96, 5.76, 26.95], [-1.96, 9.91, 26.61], [-2.21, 8.4, 28.29], [-4.0, 7.24, 29.14], [-3.99, 11.01, 7.25], [1.99, 3.95, 6.69], [-5.98, 8.55, 8.8], [0.0, 1.53, 8.83], [-3.98, 11.41, 10.86], [1.99, 4.13, 10.83], [1.99, 2.85, 12.83], [-0.0, 1.55, 12.83], [0.0, 0.0, 14.82], [1.99, 4.16, 14.82], [1.99, 2.85, 16.81], [-0.0, 1.55, 16.81], [0.0, 0.0, 18.8], [1.99, 4.16, 18.8], [1.99, 2.85, 20.8], [-0.0, 1.55, 20.8], [0.0, 0.0, 22.79], [1.99, 4.16, 22.79], [-5.99, 8.54, 24.73], [-0.02, 1.55, 24.8], [-3.99, 11.34, 26.73], [1.95, 4.17, 26.72], [-5.93, 8.22, 28.32], [0.19, 1.24, 28.85], [-0.01, 5.31, 7.25], [-2.0, 3.95, 6.69], [-1.99, 2.84, 8.8], [0.0, 7.24, 8.83], [0.0, 5.7, 10.86], [-1.99, 4.13, 10.83], [-1.99, 2.85, 12.83], [-0.0, 7.26, 12.83], [0.0, 5.71, 14.82], [-1.99, 4.16, 14.82], [-1.99, 2.85, 16.81], [-0.0, 7.26, 16.81], [0.0, 5.71, 18.8], [-1.99, 4.16, 18.8], [-1.99, 2.85, 20.8], [-0.0, 7.26, 20.8], [0.0, 5.71, 22.79], [-1.99, 4.16, 22.79], [-1.99, 2.87, 24.75], [0.02, 7.23, 24.83], [-0.01, 5.77, 26.92], [-1.99, 4.18, 26.74], [-1.85, 2.57, 28.44], [-0.27, 7.41, 29.0], [0.69, 6.84, 45.15], [-0.94, 1.61, 44.23], [-1.24, 6.07, 43.62], [3.3, 5.01, 43.12], [1.15, 6.52, 42.48], [-1.04, 8.06, 41.99], [-0.27, 1.13, 41.29], [-0.87, 5.82, 40.67], [-6.29, 5.42, 40.37], [1.62, 6.18, 39.88], [-1.82, 8.66, 39.62], [-4.37, 10.46, 38.99], [-3.67, 3.57, 38.31], [-5.81, 5.09, 37.75], [0.01, 0.89, 37.19], [-1.29, 8.28, 36.52], [-3.83, 10.09, 35.87], [0.68, 6.84, 35.61], [-5.35, 4.76, 35.14], [-0.83, 1.47, 34.85], [-1.41, 6.17, 34.21], [3.37, 4.97, 33.46], [1.15, 6.54, 33.0], [-1.03, 8.1, 32.51], [-0.22, 1.38, 31.64], [-0.72, 6.04, 31.12], [1.8, 5.95, 30.53], [-1.3, 3.99, 45.15], [1.05, 4.47, 44.23], [-3.23, 3.22, 43.62], [1.31, 2.15, 43.12], [-0.84, 3.66, 42.48], [-3.04, 5.21, 41.99], [1.72, 3.99, 41.29], [-2.86, 2.96, 40.67], [-4.29, 8.28, 40.37], [-0.37, 3.33, 39.88], [-3.81, 5.8, 39.62], [-6.36, 7.61, 38.99], [-1.67, 6.42, 38.31], [-3.82, 7.94, 37.75], [2.0, 3.75, 37.19], [-3.28, 5.42, 36.52], [-5.82, 7.22, 35.91], [-1.28, 3.98, 35.63], [-3.36, 7.61, 35.13], [1.21, 4.38, 34.82], [-3.36, 3.36, 34.22], [1.33, 2.07, 33.56], [-0.85, 3.66, 33.02], [-2.96, 5.16, 32.35], [1.54, 3.91, 31.92], [-2.9, 2.73, 31.08], [-0.55, 3.65, 30.47]], "relaxed_positions_A": [[-3.99, 5.31, 7.25], [-2.0, 9.66, 6.69], [-1.99, 8.55, 8.8], [-3.98, 7.24, 8.83], [-3.98, 5.7, 10.86], [-1.99, 9.84, 10.83], [-1.99, 8.56, 12.83], [-3.98, 7.26, 12.83], [-3.98, 5.71, 14.82], [-1.99, 9.87, 14.82], [-1.99, 8.56, 16.81], [-3.98, 7.26, 16.81], [-3.98, 5.71, 18.8], [-1.99, 9.87, 18.8], [-1.99, 8.56, 20.8], [-3.98, 7.26, 20.8], [-3.98, 5.71, 22.79], [-1.99, 9.87, 22.79], [-1.99, 8.51, 24.71], [-4.0, 7.22, 24.85], [-3.97, 5.74, 26.97], [-1.98, 9.89, 26.62], [-2.25, 8.33, 28.29], [-4.08, 7.22, 29.12], [-3.99, 11.01, 7.25], [1.99, 3.95, 6.69], [-5.98, 8.55, 8.8], [0.0, 1.53, 8.83], [-3.98, 11.41, 10.86], [1.99, 4.13, 10.83], [1.99, 2.85, 12.83], [0.0, 1.55, 12.83], [0.0, 0.0, 14.82], [1.99, 4.16, 14.82], [1.99, 2.85, 16.81], [0.0, 1.55, 16.81], [0.0, 0.0, 18.8], [1.99, 4.16, 18.8], [1.99, 2.85, 20.8], [0.0, 1.55, 20.8], [0.0, 0.0, 22.79], [1.99, 4.16, 22.79], [-6.0, 8.54, 24.74], [-0.03, 1.55, 24.78], [-3.99, 11.35, 26.72], [1.94, 4.18, 26.69], [-6.0, 8.21, 28.29], [0.11, 1.27, 28.81], [-0.01, 5.31, 7.25], [-2.0, 3.95, 6.69], [-1.99, 2.84, 8.8], [0.0, 7.24, 8.83], [0.0, 5.7, 10.86], [-1.99, 4.13, 10.83], [-1.99, 2.85, 12.83], [0.0, 7.26, 12.83], [0.0, 5.71, 14.82], [-1.99, 4.16, 14.82], [-1.99, 2.85, 16.81], [0.0, 7.26, 16.81], [0.0, 5.71, 18.8], [-1.99, 4.16, 18.8], [-1.99, 2.85, 20.8], [0.0, 7.26, 20.8], [0.0, 5.71, 22.79], [-1.99, 4.16, 22.79], [-2.01, 2.87, 24.76], [0.01, 7.23, 24.82], [-0.02, 5.77, 26.92], [-1.99, 4.17, 26.75], [-1.91, 2.6, 28.52], [-0.31, 7.31, 28.99], [0.73, 6.85, 45.25], [-0.91, 1.62, 44.32], [-1.2, 6.08, 43.72], [3.34, 5.02, 43.21], [1.19, 6.53, 42.58], [-1.01, 8.07, 42.09], [-0.23, 1.14, 41.38], [-0.83, 5.83, 40.76], [-6.25, 5.43, 40.46], [1.66, 6.19, 39.98], [-1.78, 8.66, 39.71], [-4.33, 10.47, 39.08], [-3.63, 3.58, 38.41], [-5.78, 5.09, 37.84], [0.04, 0.9, 37.28], [-1.25, 8.29, 36.61], [-3.82, 10.12, 35.95], [0.7, 6.87, 35.64], [-5.31, 4.77, 35.23], [-0.79, 1.48, 34.93], [-1.4, 6.18, 34.28], [3.39, 5.01, 33.53], [1.22, 6.56, 33.05], [-0.99, 8.1, 32.55], [-0.2, 1.4, 31.76], [-0.71, 6.04, 31.14], [1.83, 5.95, 30.58], [-1.26, 4.0, 45.25], [1.09, 4.48, 44.32], [-3.19, 3.23, 43.72], [1.35, 2.16, 43.21], [-0.8, 3.67, 42.58], [-3.0, 5.22, 42.09], [1.76, 3.99, 41.38], [-2.82, 2.97, 40.76], [-4.26, 8.28, 40.46], [-0.33, 3.34, 39.98], [-3.78, 5.81, 39.71], [-6.32, 7.62, 39.08], [-1.64, 6.43, 38.41], [-3.78, 7.95, 37.84], [2.04, 3.76, 37.28], [-3.24, 5.43, 36.61], [-5.8, 7.24, 35.99], [-1.25, 4.01, 35.7], [-3.33, 7.62, 35.23], [1.26, 4.39, 34.9], [-3.31, 3.4, 34.26], [1.36, 2.1, 33.65], [-0.82, 3.69, 33.11], [-2.92, 5.15, 32.36], [1.59, 3.95, 31.99], [-2.86, 2.71, 31.06], [-0.48, 3.64, 30.55]], "largest_force_eV_per_A": 0.052}, "run_times": ["structure search with the learned potential PET-MAD and D3 (126 atoms): 233 s on 16 vCPUs (AMD EPYC).", "r²SCAN+rVV10 potentials and edges of a bulk crystal in our DFT code (4 atoms): 5 s on 16 vCPUs (AMD EPYC).", "HSE06 band edges of a bulk crystal in our DFT code (4 atoms): 8 s on 16 vCPUs (AMD EPYC).", "r²SCAN+rVV10 relaxation of a slab in our DFT code, 5 runs (54 to 126 atoms): 41 to 431 s each on 16 vCPUs (AMD EPYC, Intel Xeon).", "r²SCAN+rVV10 single point of a slab in our DFT code, 2 runs (126 atoms): 191 to 202 s each on 60 vCPUs (AMD EPYC, Intel Xeon).", "r²SCAN+rVV10 single point of a slab in our DFT code, 3 runs (54 to 72 atoms): 48 to 96 s each on 16 vCPUs (AMD EPYC)."]}